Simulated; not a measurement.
{"property": "how strain changes a point defect's energies", "host": "4H-SiC", "formula": "SiC", "defect": "Cl on a site of C paired with an interstitial O", "symbol": "Cl_C–O_i", "method": "Plane-wave PAW DFT, in a supercell of 400 sites with one k-point at Γ, Gaussian smearing of 0.01 eV and no symmetry, at 0 K and without vibrations, dispersion or spin–orbit coupling. Each charge starts from its own lowest site, structure and spin, which a search of many sites, rebonded shapes and random moves had found in r²SCAN and HSE06, without strain and with an older build. At the charge +3 the start is instead a lower state that another HSE06 run had found. HSE06 relaxed the atoms to 0.005 eV/Å without strain, and to 0.01 at each strain of the series. DD-r²SCAN and r²SCAN each moved the atoms again, without strain. Each method has its own lattice and elastic constants, and its cutoff's middle is 510 eV in HSE06, 570 eV in DD-r²SCAN and 570 eV in r²SCAN. DD-r²SCAN is a dielectric-dependent global hybrid on r²SCAN, whose 15.1% of exact exchange is the inverse of r²SCAN's optical permittivity. G₀W₀ gives only the slope of the host's gap, on r²SCAN's orbitals and lattice and among 6×6×2 k-points. Each relaxed cell was searched for lower electronic states, with an open shell's net spin held. A strained one starts from the unstrained structure and magnetic order, so another form may come lower under strain. Dipoles come from the stress less the perfect supercell's, averaged over the defect's own symmetry. Charged formation energies have Kumagai and Oba's correction, with r²SCAN's static permittivity and its slope in the strain. Their dipoles take the band edge's own slope, in place of the program's estimated offset.", "known_error": "Against measurements, and as a share of their mean size, HSE06 missed the volumes of 12 dopants in Si, Ge, GaAs and diamond by 20% on average, the pressure shifts of 16 levels in Si, Ge, GaAs and InP by 19%, and the traceless dipoles of 6 defects in Si and diamond by 26%, with every clear sign right. Most of those levels' shifts are largely the band's own. No other host was checked, and so no oxide or nitride.", "definitions": "Strain and stress are positive in tension. The conventional cell's a lies along x and its b in the plane of x and y, and tensors are listed as xx, yy, zz, yz, xz and xy. The elastic dipole is minus the formation energy's slope in the strain, with the atoms' chemical potentials fixed. The relaxation volume is that energy's slope in the pressure, where 1 Å³ is 6.24 meV/GPa. It's the crystal's change of volume at a fixed number of sites. An atom's listed neighbours are only its nearest, and may leave out bonds that are over about a tenth longer. A charged defect's values depend on where its electrons go, and have the Fermi level tied to the valence band's top unless they name the conduction band. Where a strain splits either edge, dipoles and slopes take its mean, while the series takes the highest valence state and the lowest conduction one. Under biaxial strain the crystal is a film on the named plane with a free face, and under uniaxial stress a bar along the named direction with free sides, both by linear elasticity. Slopes are for the printed orientation under each equivalent plane or direction. The series takes at each sign the one that lowers the energy most, as if the defect could turn. Each charge is oriented and turned by itself, so the difference of two charges' printed slopes needn't be a level's. The values hold only for the printed form and its copies under the host's symmetry. Any form on an unlike site or along an unlike bond (basal instead of along c, or the reverse) wasn't strained, though it can lie close in energy and have slopes of the other sign.", "notes": ["At the charge +3 the two parts aren't bonded to each other, but lie on opposite sides of one Si.", "By the search and further runs it can also take the charge -1, at which it wasn't strained.", "At a biaxial strain of -2% in HSE06, the charge +1 may have changed its form, as an atom moved 0.42 Å.", "At a biaxial strain of -1% in HSE06, the charge +1 may have changed its form, as an atom moved 0.34 Å.", "At a biaxial strain of +1% in HSE06, the charge +1 may have changed its form, as an atom moved 0.32 Å.", "At a biaxial strain of +2% in HSE06, the charge +1 may have changed its form, as an atom moved 0.41 Å.", "At a biaxial strain of -2% in HSE06, the charge 0 may have changed its form, as an atom moved 0.72 Å.", "At a biaxial strain of -1% in HSE06, the charge 0 may have changed its form, as an atom moved 0.44 Å.", "At a uniaxial strain of -1% in HSE06, the charge 0 may have changed its form, as an atom moved 0.33 Å."], "host_crystal": {"space_group": "P6_3mc", "a_b_c_Å": {"HSE06": [3.073, 3.073, 10.056], "DD-r²SCAN": [3.069, 3.069, 10.048], "r²SCAN": [3.078, 3.078, 10.077]}, "volume_per_atom_Å3": {"HSE06": 10.28, "DD-r²SCAN": 10.25, "r²SCAN": 10.33}, "bulk_modulus_GPa": {"HSE06": 232, "DD-r²SCAN": 235, "r²SCAN": 227}, "elastic_constants_in_HSE06_GPa": {"C11": 528, "C12": 115, "C13": 57, "C33": 577, "C44": 171, "C66": 207}, "band_gap_eV": {"HSE06": 3.15, "DD-r²SCAN": 3.51, "r²SCAN": 2.61}, "gap_under_pressure_meV_per_GPa": {"HSE06": 2.3, "DD-r²SCAN": 3.0, "r²SCAN": 2.3, "G₀W₀": 4.4}, "dipole_to_add_per_unit_charge_for_the_conduction_band_in_HSE06_eV": [-2.6, -2.6, 6.8, 0.0, 0.0, 0.0]}, "states": [{"charge": 3, "net_spin_μB": 0, "structure_in_HSE06": {"point_group_within_0.1_Å": "m", "in_words": "One O lies between the sites, with 1 C at 1.42 Å and 2 Si at 1.64 to 1.75 Å. One Cl has 3 Si at 2.27 to 2.28 Å and 1 Si at 2.50 Å, and lies on a site of C, which in the perfect crystal has 4 neighbours at a mean 1.88 Å. One C has 1 O at 1.42 Å and 3 Si at 1.87 to 1.88 Å, and lies 0.48 Å from a site of C, which in the perfect crystal has 4 neighbours at a mean 1.88 Å. The host's other largest moves are Si by 0.70 Å, Si by 0.51 Å, Si by 0.38 Å and Si by 0.38 Å.", "nearest_atoms_Å": ["C 0.45 0.26 -2.01", "O -0.48 -0.28 -1.08", "Cl 0.04 0.02 3.09", "Si -1.91 -1.10 -1.09", "Si -0.06 -0.03 0.60", "Si 0.11 0.06 -3.84", "Si 0.18 2.00 -1.34", "Si 1.82 -0.84 -1.34", "Si 1.88 1.08 3.91", "Si -1.79 1.09 3.93", "Si 0.05 -2.10 3.93"]}, "Bader_charges_and_volumes_in_HSE06": "O -1.58 e and 9.5 Å³; Cl -0.90 e and 18.4 Å³; C -1.56 e and 12.2 Å³; the perfect host's C -2.87 e and 16.3 Å³; the perfect host's Si +2.87 e and 4.3 Å³", "elastic_dipole_eV": {"HSE06": [41.9, 30.9, 15.0, -4.5, -7.8, 9.6], "DD-r²SCAN": [42.5, 31.1, 15.2, -4.7, -8.1, 9.9], "r²SCAN": [42.4, 31.1, 15.1, -4.5, -7.9, 9.8]}, "relaxation_volume_Å3": {"HSE06": 20.1, "DD-r²SCAN": 20.1, "r²SCAN": 20.8}, "relaxation_volume_with_the_Fermi_level_at_the_conduction_band_Å3": {"HSE06": 21.2, "DD-r²SCAN": 21.6, "r²SCAN": 21.9}, "slopes_of_the_formation_energy": {"meV_per_%_of_biaxial_strain": {"(0 0 1)": {"HSE06": -698, "DD-r²SCAN": -708, "r²SCAN": -709}}, "meV_per_%_of_strain_under_uniaxial_stress": {"[1 0 0], [1 1 0]": {"HSE06": -343, "DD-r²SCAN": -351, "r²SCAN": -351}, "[0 1 0]": {"HSE06": -143, "DD-r²SCAN": -145, "r²SCAN": -149}}}}, {"charge": 1, "net_spin_μB": 0, "structure_in_HSE06": {"point_group_within_0.1_Å": "m", "in_words": "One Cl has 2 Si at 2.04 to 2.10 Å and 1 O at 2.22 Å, and lies 0.78 Å from a site of C, which in the perfect crystal has 4 neighbours at a mean 1.88 Å. One O lies between the sites, with 2 Si at 1.64 Å. The host's other largest moves are Si by 0.66 Å and Si by 0.45 Å.", "nearest_atoms_Å": ["Cl 0.74 0.43 -0.71", "O -0.74 -0.43 0.71", "Si -1.54 1.00 0.60", "Si 0.09 -1.84 0.60", "Si 2.15 1.24 0.53", "Si 0.28 0.16 -2.74"]}, "Bader_charges_and_volumes_in_HSE06": "Cl -0.93 e and 16.6 Å³; O -1.69 e and 10.2 Å³", "elastic_dipole_eV": {"HSE06": [29.9, 22.4, 27.2, -1.4, -2.4, 6.5], "DD-r²SCAN": [30.7, 22.8, 27.7, -1.5, -2.5, 6.9], "r²SCAN": [30.3, 22.7, 27.2, -1.4, -2.4, 6.6]}, "relaxation_volume_Å3": {"HSE06": 18.3, "DD-r²SCAN": 18.5, "r²SCAN": 18.9}, "relaxation_volume_with_the_Fermi_level_at_the_conduction_band_Å3": {"HSE06": 18.6, "DD-r²SCAN": 18.9, "r²SCAN": 19.2}, "slopes_of_the_formation_energy": {"meV_per_%_of_biaxial_strain": {"(0 0 1)": {"HSE06": -469, "DD-r²SCAN": -485, "r²SCAN": -481}}, "meV_per_%_of_strain_under_uniaxial_stress": {"[1 0 0], [1 1 0]": {"HSE06": -231, "DD-r²SCAN": -241, "r²SCAN": -238}, "[0 1 0]": {"HSE06": -95, "DD-r²SCAN": -98, "r²SCAN": -101}}}}, {"charge": 0, "net_spin_μB": 1, "structure_in_HSE06": {"point_group_within_0.04_Å": "m", "in_words": "One O lies between the sites, with 2 Si at 1.68 Å. One Cl has 2 Si at 2.09 to 2.21 Å and 1 O at 2.28 Å, and lies 0.63 Å from a site of C, which in the perfect crystal has 4 neighbours at a mean 1.88 Å. The host's other largest moves are Si by 0.68 Å and Si by 0.46 Å. The largest moments, in μB, are 0.26 on Si.", "nearest_atoms_Å": ["Cl 0.86 0.50 -0.56", "O -0.86 -0.50 0.56", "Si -1.39 1.09 0.52", "Si 0.25 -1.75 0.52", "Si 0.42 0.24 -2.58", "Si 2.50 1.44 0.58"]}, "Bader_charges_and_volumes_in_HSE06": "O -1.72 e and 9.8 Å³; Cl -0.91 e and 17.0 Å³", "elastic_dipole_eV": {"HSE06": [29.6, 24.4, 27.5, 0.2, 0.3, 4.5], "DD-r²SCAN": [30.2, 25.0, 27.8, 0.2, 0.3, 4.5], "r²SCAN": [29.7, 24.7, 27.1, 0.2, 0.4, 4.3]}, "relaxation_volume_Å3": {"HSE06": 18.7, "DD-r²SCAN": 18.8, "r²SCAN": 19.2}, "slopes_of_the_formation_energy": {"meV_per_%_of_biaxial_strain": {"(0 0 1)": {"HSE06": -486, "DD-r²SCAN": -501, "r²SCAN": -497}}, "meV_per_%_of_strain_under_uniaxial_stress": {"[1 0 0], [1 1 0]": {"HSE06": -223, "DD-r²SCAN": -231, "r²SCAN": -229}, "[0 1 0]": {"HSE06": -130, "DD-r²SCAN": -137, "r²SCAN": -139}}}}], "levels": [{"transition": "(+3/+1)", "above_the_valence_band_eV": {"HSE06": 1.09, "DD-r²SCAN": 1.17, "r²SCAN": 0.65}, "growth_of_its_distance_from_the_valence_band_meV_per_GPa": {"HSE06": -6, "DD-r²SCAN": -5, "r²SCAN": -6}, "growth_of_its_distance_from_the_conduction_band_meV_per_GPa": {"HSE06": 8, "DD-r²SCAN": 8, "r²SCAN": 8}}, {"transition": "(+1/0)", "above_the_valence_band_eV": {"HSE06": 2.62, "DD-r²SCAN": 2.73, "r²SCAN": 2.12}, "growth_of_its_distance_from_the_valence_band_meV_per_GPa": {"HSE06": 3, "DD-r²SCAN": 2, "r²SCAN": 2}, "growth_of_its_distance_from_the_conduction_band_meV_per_GPa": {"HSE06": -1, "DD-r²SCAN": 1, "r²SCAN": 0}}], "agreement_of_the_methods": "Each of the defect's volumes and slopes has 3 methods. Of the 16 that aren't close to zero, they agree on every sign, and their range is a median 3% of the largest size. They agree on the order of the charges' volumes.", "series_in_HSE06": {"hydrostatic_pressure": {"volume_change_%": [-1.5, 0.0, 1.5], "pressure_GPa": [3.6, 0.0, -3.38], "band_gap_eV": [3.153, 3.146, 3.138], "charge_+3": {"change_in_formation_energy_meV": [444, 0, -431], "the_same_at_the_conduction_band_meV": [464, 0, -456], "mean_distance_from_O_to_its_1_nearest_C_Å": [1.414, 1.418, 1.422], "mean_distance_from_Cl_to_its_4_nearest_Si_Å": [2.318, 2.332, 2.347]}, "charge_+1": {"change_in_formation_energy_meV": [402, 0, -393], "the_same_at_the_conduction_band_meV": [409, 0, -401], "mean_distance_from_Cl_to_its_2_nearest_Si_Å": [2.068, 2.073, 2.078], "mean_distance_from_O_to_its_2_nearest_Si_Å": [1.637, 1.639, 1.642]}, "charge_0": {"change_in_formation_energy_meV": [412, 0, -410], "mean_distance_from_O_to_its_2_nearest_Si_Å": [1.676, 1.675, 1.639], "mean_distance_from_Cl_to_its_2_nearest_Si_Å": [2.142, 2.147, 2.125]}, "(+3/+1)_above_the_valence_band_eV": [1.068, 1.089, 1.108], "(+1/0)_above_the_valence_band_eV": [2.632, 2.623, 2.606]}, "biaxial_strain_on_(0 0 1)": {"strain_%": [-2.0, -1.0, 0.0, 1.0, 2.0], "stress_GPa": [-13.7, -6.58, 0.0, 6.06, 11.62], "volume_change_per_unit_strain": 1.8, "band_gap_eV": [2.986, 3.073, 3.146, 3.145, 3.042], "rise_of_the_valence_top_beyond_its_mean_slope_meV": [13, 3, 0, 64, 161], "charge_+3": {"change_in_formation_energy_meV": [1457, 713, 0, -504, -896], "the_same_at_the_conduction_band_meV": [977, 494, 0, -507, -1208], "mean_distance_from_O_to_its_1_nearest_C_Å": [1.411, 1.415, 1.418, 1.422, 1.425], "mean_distance_from_Cl_to_its_4_nearest_Si_Å": [2.303, 2.317, 2.332, 2.348, 2.363]}, "charge_+1": {"change_in_formation_energy_meV": [858, 449, 0, -423, -841], "the_same_at_the_conduction_band_meV": [698, 376, 0, -424, -945], "mean_distance_from_Cl_to_its_2_nearest_Si_Å": [2.087, 2.084, 2.073, 2.098, 2.114], "mean_distance_from_O_to_its_2_nearest_Si_Å": [1.676, 1.674, 1.639, 1.675, 1.698]}, "charge_0": {"change_in_formation_energy_meV": [817, 446, 0, -492, -991], "mean_distance_from_O_to_its_2_nearest_Si_Å": [1.667, 1.632, 1.675, 1.691, 1.705], "mean_distance_from_Cl_to_its_2_nearest_Si_Å": [2.142, 2.113, 2.147, 2.156, 2.163]}, "(+3/+1)_above_the_valence_band_eV": [0.789, 0.957, 1.089, 1.129, 1.116], "(+1/0)_above_the_valence_band_eV": [2.582, 2.62, 2.623, 2.554, 2.473]}, "uniaxial_stress_along_[1 0 0]_unless_another_is_named": {"strain_%": [-1.0, 0.0, 1.0], "stress_GPa": [-5.12, 0.0, 4.87], "volume_change_per_unit_strain": 0.71, "band_gap_eV": [3.04, 3.146, 3.069], "rise_of_the_valence_top_beyond_its_mean_slope_meV": [55, 0, 50], "charge_+3": {"direction": ["[0 1 0]", null, "[1 0 0]"], "change_in_formation_energy_meV": [303, 0, -195], "the_same_at_the_conduction_band_meV": [-15, 0, -426], "mean_distance_from_O_to_its_1_nearest_C_Å": [1.418, 1.418, 1.42], "mean_distance_from_Cl_to_its_4_nearest_Si_Å": [2.327, 2.332, 2.339]}, "charge_+1": {"direction": ["[0 1 0]", null, "[1 0 0]"], "change_in_formation_energy_meV": [148, 0, -190], "the_same_at_the_conduction_band_meV": [42, 0, -267], "mean_distance_from_Cl_to_its_2_nearest_Si_Å": [2.066, 2.073, 2.074], "mean_distance_from_O_to_its_2_nearest_Si_Å": [1.628, 1.639, 1.638]}, "charge_0": {"direction": ["[0 1 0]", null, "[1 0 0]"], "change_in_formation_energy_meV": [102, 0, -230], "mean_distance_from_O_to_its_2_nearest_Si_Å": [1.623, 1.675, 1.673], "mean_distance_from_Cl_to_its_2_nearest_Si_Å": [2.109, 2.147, 2.148]}, "(+3/+1)_above_the_valence_band_eV": [1.011, 1.089, 1.091], "(+1/0)_above_the_valence_band_eV": [2.577, 2.623, 2.582]}}, "run_times": ["HSE06 relaxation and search for lower states of the perfect supercell, in the DFT code (400 atoms): 40 s on one H200.", "HSE06 relaxation and search for lower states, in the DFT code, 3 runs (401 atoms): 46 to 57 s each on one H100.", "HSE06 relaxations and searches for lower states under strain of the perfect supercell, in the DFT code, 2 runs (400 atoms): 72 to 77 s each on one H200.", "HSE06 relaxations and searches for lower states under strain of the perfect supercell, in the DFT code, 2 runs (400 atoms): 73 to 140 s each on one H100.", "HSE06 relaxations and searches for lower states under strain, in the DFT code, 3 runs (401 atoms): 303 to 459 s each on one H100.", "DD-r²SCAN relaxation and search for lower states of the perfect supercell, in the DFT code (400 atoms): 55 s on one H200.", "DD-r²SCAN relaxation and search for lower states, in the DFT code, 3 runs (401 atoms): 59 to 74 s each on one H100.", "r²SCAN relaxation and search for lower states of the perfect supercell, in the DFT code (400 atoms): 135 s on 16 vCPUs (AMD EPYC).", "r²SCAN relaxation and search for lower states, in the DFT code, 3 runs (401 atoms): 222 to 478 s each on 16 vCPUs (AMD EPYC 9755, Intel Xeon)."]}